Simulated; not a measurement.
{"property": "nucleation of a metal on a surface: a small cluster, flat against heaped", "metal": "W", "atoms": 4, "substrate": "monolayer 1T-HfS₂", "series": ["W clusters on monolayer 1T-HfS₂, by the number of atoms", "Clusters of 4 atoms on monolayer 1T-HfS₂, by the metal", "Clusters of 4 W atoms, by the substrate"], "slab": "It's one free-standing layer. Its cell has 48 atoms.", "method": "Plane-wave PAW DFT, with a dipole correction, a 2×2 k-mesh and 0.03 eV of Gaussian smearing, from which the energies are extrapolated to none. r²SCAN+rVV10 (cutoff 450 eV) chose the structures. PBEsol (420 eV) and rev-vdW-DF2 (420 eV) relaxed those again wherever they give a value, with no wider search. Each of these has its own lattice constant. HSE06+D3(BJ) (420 eV) gives single points on r²SCAN+rVV10's structures. In the DFT code each final energy had a search for lower electronic states with collinear spins, which doesn't try every magnetic order. There is no spin–orbit, zero-point or thermal term, and no vibrations were calculated. The free atom is in each method's lowest state, which needn't be the real atom's.", "search": "The learned potentials PET-MAD-S v1.6.0 and PET-OMat-S v1.0.0 (with D3) and a third one relaxed 450 random, grown and altered starts, and any that split or came within 4.3 Å of its periodic image was dropped. r²SCAN+rVV10 at 450 eV on a 1×1 k-mesh shifted off Γ began to relax 22 of their low structures, and went on with 5, of which 3 had the full settings. A potential also chose some of the relaxations' steps, but every structure here ends on DFT's own forces (at most 0.06 eV/Å, or 0.08 in the other relaxed methods).", "definitions": "A cluster is heaped if an atom sits on top of others, or stands over 1.2 Å above one and clearly further from the slab, so an upright one counts. Any other is called flat, and can be tilted, puckered or even three-dimensional. Either may be a saddle. One under which a bond of the slab has parted counts apart, as reacted. Reactions, alloying and defects weren't searched for. But for their difference, the energies are of the lower of flat and heaped, and a positive binding is a gain.", "known_errors": "This method missed our own marks against measurements. In r²SCAN+rVV10, dimers' binding on metals had a median error of 47% (0.09 eV; always guessing the measured median gives 34%), too strong in 6 of 14, with the right sign in 10 of 11 changes over 0.1 eV. Lone atoms' binding, nearly all on metals, had a median error of 26% (0.53 eV; always guessing the measured median gives 15%), too strong in 21 of 26, with the right sign in 48 of 62 changes over 0.1 eV. Whether the flat cluster of six is the lower gave the observed wetting in 50 of 59 pairs, and wrongly said 'wets' in 9 and 'does not wet' in 0, while guessing that metals alone are wetted gets 50. No nitride, silica or passivated face was among these. A search of twice the effort from another seed, on 25 random pairs of this sort, ended over 0.1 eV lower for 8 of 129 structures and as much higher for 1 (by at most 1.2 eV, or 11% of that one's binding against free atoms). It found 6 forms that the first hadn't, and missed 3. With a denser mesh (and a metal one layer thicker) or a wider sheet, the binding per atom of 12 clusters of four against free atoms moved by at most 0.09 eV (2%). Heaped less flat moved by at most 0.11 eV (10% of its mean size), but for one case whose new search missed the lowest heap, by 2.0 eV.", "doubts": ["Some of these results are doubtful; see the notes after them."], "note": "Its flat form's atoms differ in height by 1.7 Å, so that form isn't a level layer.", "energies_eV": {"heaped less flat, for the whole cluster (positive if flat is lower)": {"r²SCAN+rVV10": -0.22, "rev-vdW-DF2": -0.25, "HSE06+D3(BJ)": -0.36}, "binding per atom, against lone adatoms": {"r²SCAN+rVV10": 0.57, "PBEsol": 0.49, "rev-vdW-DF2": 0.55, "HSE06+D3(BJ)": 0.44}, "binding of the last atom, against a lone adatom": {"r²SCAN+rVV10": 1.52, "PBEsol": 1.63, "rev-vdW-DF2": 1.45}, "energy per atom over the bulk metal": {"r²SCAN+rVV10": 3.45, "PBEsol": 2.97, "rev-vdW-DF2": 3.07}, "binding per atom, against free atoms": {"r²SCAN+rVV10": 4.9, "PBEsol": 6.17, "rev-vdW-DF2": 5.66, "HSE06+D3(BJ)": 4.92}, "binding against two clusters, of 2 and 2 atoms": {"r²SCAN+rVV10": 3.78, "PBEsol": 3.88, "rev-vdW-DF2": 3.54, "HSE06+D3(BJ)": 3.83}}, "agreement_on_the_sign": {"heaped less flat, for the whole cluster (positive if flat is lower)": "all 3 methods agree", "binding per atom, against lone adatoms": "all 4 methods agree"}, "changes_of_form": ["In PBEsol the flat cluster reacted with the surface."], "reacted_over_the_lowest_intact_in_r²SCAN+rVV10_eV": -3.31, "structures_in_r²SCAN+rVV10": {"surface_cell_ang": [[14.53, 0.0], [7.27, 12.59]], "flat": {"shape": "three-dimensional", "raised_atoms": 0, "distances_between_neighbours_ang": [2.37, 2.48, 2.49, 2.69, 2.7], "each_atom's_nearest_in_the_slab_ang": ["S 2.30, S 2.38, S 2.41", "S 2.58", "S 2.40, S 2.40, Hf 2.73", "S 2.30, S 2.38, S 2.40"], "heights_over_the_clean_slab's_highest_atom_but_H_ang": [0.85, 2.52, 1.25, 0.85], "largest_move_of_a_slab_atom_but_H_ang": 0.43, "bader_charge_e": 1.8, "atoms'_Hirshfeld_moments_muB": [0.0, 0.0, 0.0, 0.0], "moment_of_the_cell_muB": 0.0, "highest_filled_and_lowest_empty_level_on_the_mesh_from_the_vacuum_eV": [-4.56, -4.13], "binding_within_the_cluster_lifted_off_and_frozen_eV": 11.32, "binding_of_that_frozen_cluster_to_the_slab_eV": 8.07, "distance_to_its_periodic_image_ang": 10.9, "atoms_from_its_middle_ang": ["W -1.32 -1.36 -0.52", "W -0.46 0.27 1.15", "W 1.27 -0.73 -0.12", "W 0.51 1.82 -0.52"], "nearest_slab_atoms_ang": ["S -1.48 0.85 -1.14", "S -3.27 -2.48 -1.30", "S 0.51 4.08 -1.30", "S 0.52 -2.76 -1.17", "S 2.65 0.93 -1.16", "Hf 0.43 -0.26 -2.67", "Hf -1.31 2.85 -2.77", "Hf -3.12 -0.29 -2.77", "Hf 2.32 2.87 -2.81", "Hf -1.32 -3.45 -2.81"]}, "heaped": {"shape": "three-dimensional", "raised_atoms": 1, "distances_between_neighbours_ang": [2.4, 2.4, 2.41, 2.96, 2.97, 2.97], "each_atom's_nearest_in_the_slab_ang": ["S 2.39, S 2.42, S 2.42", "S 2.40, S 2.43, S 2.43", "S 3.36", "S 2.40, S 2.43, S 2.43"], "heights_over_the_clean_slab's_highest_atom_but_H_ang": [0.54, 0.55, 2.23, 0.55], "largest_move_of_a_slab_atom_but_H_ang": 1.13, "bader_charge_e": 1.88, "atoms'_Hirshfeld_moments_muB": [0.0, 0.0, 0.0, 0.0], "moment_of_the_cell_muB": 0.0, "highest_filled_and_lowest_empty_level_on_the_mesh_from_the_vacuum_eV": [-4.85, -4.18], "binding_within_the_cluster_lifted_off_and_frozen_eV": 10.74, "binding_of_that_frozen_cluster_to_the_slab_eV": 8.87, "distance_to_its_periodic_image_ang": 11.6, "atoms_from_its_middle_ang": ["W 1.49 0.86 -0.42", "W 0.00 -1.71 -0.42", "W 0.00 0.00 1.26", "W -1.48 0.85 -0.42"], "nearest_slab_atoms_ang": ["S 0.01 0.00 -2.10", "S 1.89 3.20 -0.89", "S 3.72 0.03 -0.89", "S -1.83 -3.24 -0.89", "S -3.72 0.04 -0.89", "S 1.83 -3.24 -0.89", "S -1.89 3.20 -0.89", "Hf -2.04 -1.18 -2.42", "Hf 0.00 2.37 -2.42", "Hf 2.05 -1.18 -2.42", "Hf 3.67 2.12 -2.52", "Hf 0.00 -4.25 -2.53", "Hf -3.68 2.12 -2.53"]}, "reacted": {"shape": "planar", "distances_between_neighbours_ang": [2.53, 2.55, 2.68, 2.98, 3.01], "each_atom's_nearest_in_the_slab_ang": ["S 2.27, S 2.40, S 2.40", "S 2.41, S 2.42, S 2.57", "S 2.47, S 2.49, S 2.54, S 2.61, Hf 2.83", "S 2.39, S 2.40, S 2.63, Hf 2.67"], "heights_over_the_clean_slab's_highest_atom_but_H_ang": [0.49, 0.47, -0.29, 0.01], "slab_bonds_parted": {"Hf–S": 5}, "largest_move_of_a_slab_atom_but_H_ang": 1.95, "bader_charge_e": 1.81, "atoms'_Hirshfeld_moments_muB": [0.0, 0.0, 0.0, 0.0], "moment_of_the_cell_muB": 0.0, "highest_filled_and_lowest_empty_level_on_the_mesh_from_the_vacuum_eV": [-5.15, -4.83], "distance_to_its_periodic_image_ang": 10.3, "atoms_from_its_middle_ang": ["W 2.32 1.13 0.32", "W -0.69 1.00 0.30", "W 0.52 -1.11 -0.46", "W -2.15 -1.02 -0.16"], "nearest_slab_atoms_ang": ["S 0.98 -0.05 1.72", "S -3.07 1.03 0.65", "S 4.58 0.55 -0.22", "S -0.91 -3.05 0.17", "S 2.70 3.45 -0.21", "S 0.87 -1.67 -2.91", "S -0.83 3.54 -0.06", "S 2.68 -2.55 -0.19", "S -4.35 -2.45 -0.22", "Hf -1.28 -0.40 -2.61", "Hf 2.88 -0.44 -1.86", "Hf 0.85 2.34 -1.75", "Hf 0.93 -3.85 -1.56", "Hf -2.68 2.45 -1.48", "Hf -4.63 -0.58 -1.91", "Hf -2.66 -3.64 -1.75"]}}, "states_in_HSE06+D3(BJ)": {"flat": {"moment_of_the_cell_muB": 0.0, "highest_filled_and_lowest_empty_level_on_the_mesh_from_the_vacuum_eV": [-4.62, -3.9]}, "heaped": {"moment_of_the_cell_muB": 0.0, "highest_filled_and_lowest_empty_level_on_the_mesh_from_the_vacuum_eV": [-4.96, -3.97]}, "clean slab": {"band_edges_from_the_vacuum_on_a_3x3_mesh_through_Gamma_eV": [-7.02, -4.89]}, "D3's_part_of_heaped_less_flat_which_can_jump_with_coordination_eV": -0.15}, "lone_adatom": {"binding_against_the_free_atom_eV": {"r²SCAN+rVV10": 4.34, "PBEsol": 5.68, "rev-vdW-DF2": 5.11, "HSE06+D3(BJ)": 4.48}, "in_r²SCAN+rVV10": {"each_atom's_nearest_in_the_slab_ang": ["S 2.31, S 2.31, S 2.31"], "heights_over_the_clean_slab's_highest_atom_but_H_ang": [0.68], "largest_move_of_a_slab_atom_but_H_ang": 0.19, "bader_charge_e": 0.7, "atoms'_Hirshfeld_moments_muB": [0.0], "moment_of_the_cell_muB": 0.0, "highest_filled_and_lowest_empty_level_on_the_mesh_from_the_vacuum_eV": [-5.71, -4.64]}}, "free_atom's_unpaired_electrons": {"r²SCAN+rVV10": 6.0, "PBEsol": 6.0, "rev-vdW-DF2": 6.0, "HSE06+D3(BJ)": 6.0}, "bulk_metal_cohesive_energy_eV": {"r²SCAN+rVV10": 8.35, "PBEsol": 9.14, "rev-vdW-DF2": 8.73}, "clean_slab_in_r²SCAN+rVV10": {"band_edges_from_the_vacuum_on_a_3x3_mesh_through_Gamma_eV": [-6.71, -5.08]}, "other_runs": "Those of the lone adatom, the clean slab and the other references are in this pair's record of two atoms, and each smaller cluster's in its own.", "notes_on_the_results": {"doubts": ["With 2, 3 and 4 W a reacted structure lies lower in r²SCAN+rVV10, so the intact ones that the energies use are only metastable.", "The program questioned the state or energy of the flat cluster in HSE06+D3(BJ) (dispersion_reference_change)."]}, "run_times": ["relaxations with a learned potential, and not DFT, 5 runs (52 atoms): 1 to 19 s each on one shared H100.", "search for a cluster's structures on the learned potential PET-MAD-S v1.6.0 (52 atoms): 185 s on 8 vCPUs (Intel Xeon).", "search for a cluster's structures on the learned potential PET-OMat-S v1.0.0 (52 atoms): 201 s on 8 vCPUs (Intel Xeon).", "r²SCAN+rVV10 points of a first look at a cluster, in the DFT code, 13 runs (52 atoms): 228 to 1,102 s each on 8 vCPUs (AMD EPYC, AMD EPYC 9755, Intel Xeon).", "r²SCAN+rVV10 points of a first look at a cluster (first steps chosen on PET-OMat-S v1.0.0, corrected to them), in the DFT code, 5 runs (52 atoms): 275 to 1,375 s each on 8 vCPUs (AMD EPYC, Intel Xeon).", "r²SCAN+rVV10 points of a first look at a cluster (first steps chosen on PET-MAD-S v1.6.0, corrected to them), in the DFT code, 4 runs (52 atoms): 345 to 1,143 s each on 8 vCPUs (AMD EPYC, Intel Xeon).", "r²SCAN+rVV10 points that relax a cluster, in the DFT code, 3 runs (52 atoms): 62 to 833 s each on 8 vCPUs (AMD EPYC, Intel Xeon).", "r²SCAN+rVV10 points that relax a cluster (first steps chosen on PET-MAD-S v1.6.0, corrected to them), in the DFT code, 2 runs (52 atoms): 281 to 384 s each on 8 vCPUs (AMD EPYC).", "r²SCAN+rVV10 points that relax a cluster, with the search for lower states, in the DFT code, 3 runs (52 atoms): 602 to 1,408 s each on 16 vCPUs (AMD EPYC 9755, Intel Xeon).", "PBEsol points that relax a cluster, with the search for lower states, in the DFT code, 2 runs (52 atoms): 264 to 319 s each on 16 vCPUs (AMD EPYC, Intel Xeon).", "rev-vdW-DF2 points that relax a cluster, with the search for lower states, in the DFT code, 2 runs (52 atoms): 208 to 332 s each on 16 vCPUs (AMD EPYC, Intel Xeon).", "HSE06+D3(BJ) single point of a cluster on its slab, with the search for lower states, in the DFT code, 2 runs (52 atoms): 1,386 to 1,602 s each on 32 vCPUs (AMD EPYC, AMD EPYC 9755).", "r²SCAN+rVV10 single points of a cluster lifted off its slab, with the search for lower states, in the DFT code, 2 runs (4 atoms): 264 to 668 s each on 8 vCPUs (AMD EPYC 9755)."]}